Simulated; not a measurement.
{"material": "Cc Cu₂GeS₃(010) on F-43m InAs(110)", "family": "junctions of semiconductors and insulators", "design": {"substrate": "InAs", "film": "Cu2GeS3", "fit": 1}, "method": "One abrupt interface between two stoichiometric slabs in vacuum, at 0 K, with the film strained to the substrate. Indices are on the axes of each space group's standard setting. Each crystal was relaxed beforehand in r²SCAN+rVV10 in VASP. The learned potential PET-MAD ranked its faces and endings, and with D3 chose the arrangement, and but for magnetic metals and some other magnets set the film's thinning and inner displacements and each slab's far face, which DFT holds as they are. r²SCAN+rVV10 in our DFT code (PAW, 480 eV, dipole correction) relaxed up to 6 Å on each side of the interface, and the same atoms of each slab alone, for up to three pairs of endings. The values are those of the pair with the highest work of separation less the cost of its two cuts, which is the potential's less what the bare slabs gain in DFT. Band edges are those of the unstrained bulk crystals in HSE06, plus any spin–orbit shift from r²SCAN in VASP, lined up by the atoms' potentials in each slab's middle, and followed to the interface along any field there.", "check_against_measurements": {"summary": "The valence offsets were compared with published measurements on 103 pairs, whatever face was measured, and the conduction offsets on 40, many of them derived from measured gaps. They were 0.91 and 0.93 eV off (root mean square). Half of the valence offsets were within 0.38 eV, but 19 missed by over 1 eV, and the worst by 3.9 eV. Sorted afterwards, those with a face that is said to be made neutral by a partly filled plane, or with a warning of a field, did no better than predicting no change, and those with a gap of over 6 eV were about 1.2 eV off. The work and the dipole are unchecked. About a fifth of the library was added after this comparison: most of its magnets, ordered alloys and semimetals, every crystal of over 24 atoms, and those with Pr, Nd or a noble gas.", "properties": {"valence offset": {"bar": "missed, with a mean error in a change of 0.92 eV, against a bar of 0.35 and 1.76 for predicting no change", "least_change_taken_as_resolved": "0.95 eV"}, "conduction offset": {"bar": "missed, with a mean error in a change of 0.70 eV, against a bar of 0.35 and 1.42 for predicting no change", "least_change_taken_as_resolved": "0.95 eV"}}}, "known_limit": "Our DFT code often warns that a k-mesh, which is shifted off Γ, lacks the crystal's symmetry. For 107 bulk crystals with that warning, the HSE06 gaps were within 0.1 eV of VASP's. Its effect on the slabs is untested.", "warnings": ["Nothing tests how far the two crystals would react in time, or whether this interface could be grown. Other faces, endings or oxygen contents can give very different values."], "caution": "Some of these results are doubtful; see the notes after them.", "substrate": {"formula": "InAs", "space_group": "F-43m", "lattice_lengths_A": [6.088, 6.088, 6.088], "face": "(110)", "cells_in_the_ending": 1, "outer_planes_before_relaxing": "InAs, InAs at 2.2 Å", "on_the_relaxed_bare_face": "each element's outermost atom lies at a depth of 0.0 Å for As and 0.7 Å for In", "hse06_gap_eV": 0.29, "r2scan_rvv10_gap_without_spin_orbit_coupling_eV": 0.12, "spin_orbit_coupling_included": true, "bare_ionisation_energy_eV": 5.13, "bare_electron_affinity_eV": 4.84}, "film": {"formula": "Cu2GeS3", "space_group": "Cc", "lattice_lengths_A": [6.401, 11.17, 6.419], "face": "(010)", "cells_in_the_ending": 1, "outer_planes_before_relaxing": "CuGeS₂, Cu₂S₂ at 1.9 Å", "on_the_relaxed_bare_face": "each element's outermost atom lies at a depth of 0.0 Å for S, 0.7 Å for Ge and 0.7 Å for Cu", "note": "The lattice lengths are the unstrained crystal's, and the bare levels the strained film's.", "hse06_gap_eV": 1.23, "r2scan_rvv10_gap_without_spin_orbit_coupling_eV": 0.46, "spin_orbit_coupling_included": true, "bare_ionisation_energy_eV": 5.75, "bare_electron_affinity_eV": 4.52}, "fit": "2 cells of Cu₂GeS₃(010) on 3 of InAs(110), with [101] along [1-1-2], in 78.6 Å² and 162 atoms; the film is strained by +1.0% and +0.2% in the plane and −0.5% along its normal", "values": {"valence_offset_eV": 0.26, "conduction_offset_eV": 1.2, "work_of_separation_J_per_m2": 0.63, "shortest_distance_across_A": 2.3, "interface_dipole_eV": 0.88, "alignment": "staggered (type II), with the lower conduction edge in InAs and the higher valence edge in Cu₂GeS₃"}, "standard_errors": {"valence_offset_eV": 0.2, "conduction_offset_eV": 0.2, "interface_dipole_eV": 0.2}, "definitions": {"valence_offset_eV": "The film's valence edge less the substrate's.", "conduction_offset_eV": "The film's conduction edge less the substrate's.", "work_of_separation_J_per_m2": "The energy to part the interface into two relaxed slabs, with the film still strained.", "shortest_distance_across_A": "The shortest distance between an atom of the substrate and one of the film.", "interface_dipole_eV": "How far joining raises the film's levels against the substrate's, from where a common vacuum level puts them.", "standard_errors": "Rough allowances for tied endings, a field in a slab, charge in r²SCAN's bands or a semimetal's gap on the k-mesh. They aren't statistical, and leave out the method's own error."}, "search": ["the learned potential PET-MAD, with D3's dispersion, relaxed 32 placings, and has a work of separation of 0.67 J/m² for this one", "InAs ends, before relaxing and in one cell of its face, in InAs, InAs at 2.2 Å", "Cu₂GeS₃ ends, before relaxing and in one cell of its face, in CuGeS₂, Cu₂S₂ at 1.9 Å"], "other_endings": [], "bonding": "shortest distance across 2.30 Å (S–As, the film's atom first); contacts within 1.17 times their covalent radii and 0.7 Å of both atoms' shortest: S–As 2.5 per nm² at 2.30–2.36 Å, S–In 2.5 per nm² at 2.51–2.64 Å, Cu–As 1.3 per nm² at 2.53 Å, Ge–In 1.3 per nm² at 2.67 Å, Cu–In 2.5 per nm² at 2.95–2.96 Å", "structure": {"cell_A": [[4.305, 6.088, 0.0], [-8.609, 6.088, 0.0], [0.0, 0.0, 57.6]], "symbols": "In As In As In As In As In As In As In As In As In As In As In As In As In As In As In As In As In As In As In As In As In As In As In As In As In As In As In As In As In As In As In As In As In As S S Cu Ge S Cu Cu S Ge Cu S S S S Cu Ge S Cu Cu S Ge Cu S S S S Cu Ge S Cu Cu S Ge Cu S S S S Cu Ge S Cu Cu S Ge Cu S S S S Cu Ge S Cu Cu S Ge Cu S S S S Cu Ge S Cu Cu S Ge Cu S S S S Cu Ge S Cu Cu S Ge Cu S S S S Cu Ge S Cu Cu S Ge Cu S S", "substrate_atoms": 66, "positions_from_the_learned_potential_A": [[-4.3, 6.52, 7.32], [-2.15, 7.81, 6.59], [-2.14, 9.12, 8.9], [-4.3, 10.64, 9.02], [-4.3, 6.11, 11.18], [-2.15, 7.64, 11.12], [-2.15, 9.13, 13.29], [-4.3, 10.65, 13.29], [-4.3, 6.09, 15.45], [-2.15, 7.61, 15.45], [-2.15, 9.13, 17.6], [-4.3, 4.57, 17.6], [-4.3, 6.09, 19.75], [-2.15, 7.61, 19.75], [-2.15, 9.13, 21.9], [-4.3, 10.65, 21.9], [-4.29, 6.15, 23.97], [-2.14, 7.64, 24.08], [-2.18, 9.14, 26.24], [-4.26, 10.79, 26.19], [-4.0, 6.05, 28.05], [-2.2, 7.88, 28.5], [0.0, 0.43, 7.32], [-6.45, 7.81, 6.59], [-6.45, 9.12, 8.9], [0.01, 4.55, 9.02], [0.0, 0.02, 11.18], [-6.45, 7.64, 11.12], [-6.46, 9.13, 13.29], [0.0, 4.57, 13.29], [-4.3, 12.18, 15.45], [-6.46, 7.61, 15.45], [2.15, 3.04, 17.6], [-4.3, 10.65, 17.6], [0.0, 0.0, 19.75], [-6.46, 7.61, 19.75], [2.15, 3.04, 21.9], [0.0, 4.57, 21.9], [0.02, 0.06, 23.99], [-6.43, 7.67, 24.12], [-6.35, 9.25, 26.27], [-0.03, 4.42, 26.16], [-8.5, 6.24, 28.31], [-6.18, 7.52, 28.32], [0.0, 6.52, 7.32], [-2.15, 1.72, 6.59], [-2.14, 3.03, 8.9], [-4.3, 4.55, 9.02], [0.0, 6.11, 11.18], [-2.15, 1.55, 11.12], [-2.15, 3.04, 13.29], [-4.3, 4.57, 13.29], [-0.0, 6.09, 15.45], [2.15, 7.61, 15.45], [-2.15, 3.04, 17.6], [-0.0, 4.57, 17.6], [0.0, 6.09, 19.75], [2.15, 7.61, 19.75], [-2.15, 3.04, 21.9], [-4.3, 4.57, 21.9], [-0.04, 6.06, 24.04], [2.13, 7.56, 24.06], [-2.21, 2.97, 26.21], [-4.3, 4.51, 26.02], [-0.34, 6.09, 28.09], [1.98, 7.45, 28.39], [1.97, 5.06, 51.01], [-0.11, 2.06, 50.92], [2.33, 7.12, 50.23], [0.15, 4.12, 50.33], [-1.29, 5.08, 48.99], [2.97, 4.39, 49.03], [-1.3, 7.38, 48.96], [-5.59, 8.17, 48.89], [1.87, 7.31, 47.12], [-0.19, 4.38, 47.1], [1.98, 5.1, 47.09], [-0.24, 2.07, 47.07], [-5.61, 8.17, 45.23], [-1.26, 5.1, 45.21], [3.03, 4.38, 45.21], [-1.34, 7.31, 45.18], [-0.19, 2.07, 43.4], [1.97, 7.4, 43.39], [-0.18, 4.35, 43.35], [1.96, 5.11, 43.34], [2.96, 4.26, 41.56], [-1.27, 7.43, 41.54], [-5.56, 8.15, 41.53], [-1.31, 5.12, 41.52], [1.92, 5.12, 39.67], [-0.18, 2.06, 39.66], [1.96, 7.43, 39.65], [-0.27, 4.26, 39.63], [-1.27, 5.11, 37.85], [3.05, 4.35, 37.83], [-1.25, 7.39, 37.8], [-5.57, 8.16, 37.79], [1.88, 7.31, 36.01], [-0.2, 4.38, 35.98], [1.97, 5.1, 35.98], [-0.23, 2.08, 35.96], [-5.59, 8.14, 34.08], [-1.3, 5.11, 34.14], [-5.5, 10.43, 34.14], [-1.38, 7.32, 34.05], [-0.27, 2.06, 32.4], [1.9, 7.33, 32.3], [-0.13, 4.33, 32.38], [1.97, 5.08, 32.34], [2.49, 4.41, 30.23], [-0.99, 7.38, 30.65], [-5.88, 8.11, 30.52], [-1.07, 5.05, 30.43], [-4.49, 5.06, 51.01], [-2.26, 8.15, 50.92], [-4.13, 7.12, 50.23], [-2.01, 10.21, 50.33], [-3.44, 11.17, 48.99], [-3.49, 4.39, 49.03], [0.85, 1.29, 48.96], [0.87, 8.17, 48.89], [-4.59, 7.31, 47.12], [-2.34, 10.47, 47.1], [-4.47, 5.1, 47.09], [-2.39, 8.16, 47.07], [0.84, 8.17, 45.23], [-3.41, 11.19, 45.21], [-3.42, 4.38, 45.21], [0.81, 1.22, 45.18], [-2.34, 8.15, 43.4], [-4.48, 7.4, 43.39], [-2.33, 10.44, 43.35], [-4.5, 5.11, 43.34], [-3.5, 4.26, 41.56], [0.88, 1.34, 41.54], [0.9, 8.15, 41.53], [-3.46, 11.21, 41.52], [-4.54, 5.12, 39.67], [-2.33, 8.15, 39.66], [-4.5, 7.43, 39.65], [-2.42, 10.35, 39.63], [-3.42, 11.2, 37.85], [-3.41, 4.35, 37.83], [0.9, 1.3, 37.8], [0.88, 8.16, 37.79], [-4.58, 7.31, 36.01], [-2.35, 10.47, 35.98], [-4.48, 5.1, 35.98], [-2.39, 8.17, 35.96], [0.8, 8.18, 34.12], [-3.36, 11.18, 34.09], [-3.46, 4.39, 34.07], [0.82, 1.21, 34.11], [-2.35, 8.2, 32.26], [-4.46, 7.3, 32.2], [-2.31, 10.54, 32.15], [-4.42, 5.04, 32.13], [-3.31, 4.6, 30.21], [-7.64, 6.78, 31.13], [1.11, 8.31, 30.38], [-3.73, 10.85, 30.32]], "relaxed_positions_A": [[-4.3, 6.52, 7.32], [-2.15, 7.81, 6.59], [-2.14, 9.12, 8.9], [-4.3, 10.64, 9.02], [-4.3, 6.11, 11.18], [-2.15, 7.64, 11.12], [-2.15, 9.13, 13.29], [-4.3, 10.65, 13.29], [-4.3, 6.09, 15.45], [-2.15, 7.61, 15.45], [-2.15, 9.13, 17.6], [-4.3, 4.57, 17.6], [-4.3, 6.09, 19.75], [-2.15, 7.61, 19.75], [-2.15, 9.13, 21.9], [-4.3, 10.65, 21.9], [-4.3, 6.14, 23.99], [-2.15, 7.64, 24.07], [-2.18, 9.14, 26.26], [-4.24, 10.82, 26.2], [-4.01, 6.01, 28.12], [-2.22, 7.88, 28.51], [0.0, 0.43, 7.32], [-6.45, 7.81, 6.59], [-6.45, 9.12, 8.9], [0.01, 4.55, 9.02], [0.0, 0.02, 11.18], [-6.45, 7.64, 11.12], [-6.46, 9.13, 13.29], [0.0, 4.57, 13.29], [-4.3, 12.18, 15.45], [-6.46, 7.61, 15.45], [2.15, 3.04, 17.6], [-4.3, 10.65, 17.6], [0.0, 0.0, 19.75], [-6.46, 7.61, 19.75], [2.15, 3.04, 21.9], [0.0, 4.57, 21.9], [0.03, 0.06, 24.01], [-6.43, 7.69, 24.13], [-6.34, 9.27, 26.29], [-0.03, 4.44, 26.15], [-8.51, 6.25, 28.37], [-6.18, 7.5, 28.29], [0.0, 6.52, 7.32], [-2.15, 1.72, 6.59], [-2.14, 3.03, 8.9], [-4.3, 4.55, 9.02], [0.0, 6.11, 11.18], [-2.15, 1.55, 11.12], [-2.15, 3.04, 13.29], [-4.3, 4.57, 13.29], [0.0, 6.09, 15.45], [2.15, 7.61, 15.45], [-2.15, 3.04, 17.6], [0.0, 4.57, 17.6], [0.0, 6.09, 19.75], [2.15, 7.61, 19.75], [-2.15, 3.04, 21.9], [-4.3, 4.57, 21.9], [-0.04, 6.07, 24.05], [2.13, 7.57, 24.05], [-2.22, 2.98, 26.22], [-4.31, 4.52, 26.03], [-0.35, 6.09, 28.12], [1.96, 7.46, 28.39], [1.98, 5.05, 51.03], [-0.1, 2.05, 50.94], [2.34, 7.12, 50.26], [0.16, 4.12, 50.35], [-1.28, 5.07, 49.01], [2.98, 4.39, 49.06], [-1.29, 7.37, 48.98], [-5.58, 8.16, 48.91], [1.88, 7.31, 47.14], [-0.18, 4.38, 47.12], [1.99, 5.1, 47.11], [-0.23, 2.06, 47.1], [-5.6, 8.16, 45.25], [-1.25, 5.09, 45.23], [3.05, 4.37, 45.23], [-1.33, 7.3, 45.2], [-0.18, 2.06, 43.43], [1.98, 7.39, 43.41], [-0.17, 4.34, 43.38], [1.97, 5.11, 43.36], [2.97, 4.26, 41.59], [-1.26, 7.42, 41.56], [-5.55, 8.14, 41.55], [-1.3, 5.11, 41.54], [1.93, 5.12, 39.7], [-0.17, 2.05, 39.68], [1.97, 7.42, 39.67], [-0.26, 4.26, 39.65], [-1.26, 5.1, 37.87], [3.06, 4.34, 37.86], [-1.24, 7.38, 37.82], [-5.56, 8.15, 37.81], [1.89, 7.3, 36.03], [-0.19, 4.38, 36.0], [1.98, 5.1, 36.0], [-0.22, 2.07, 35.98], [-5.58, 8.15, 34.1], [-1.28, 5.09, 34.14], [-5.51, 10.42, 34.14], [-1.37, 7.3, 34.08], [-0.26, 2.04, 32.4], [1.89, 7.33, 32.31], [-0.12, 4.31, 32.37], [1.98, 5.07, 32.32], [2.49, 4.38, 30.22], [-1.0, 7.39, 30.68], [-5.86, 8.07, 30.5], [-1.08, 5.05, 30.43], [-4.47, 5.05, 51.03], [-2.25, 8.14, 50.94], [-4.12, 7.12, 50.26], [-2.0, 10.2, 50.35], [-3.43, 11.16, 49.01], [-3.48, 4.39, 49.06], [0.86, 1.28, 48.98], [0.88, 8.16, 48.91], [-4.58, 7.31, 47.14], [-2.33, 10.46, 47.12], [-4.46, 5.1, 47.11], [-2.38, 8.15, 47.1], [0.85, 8.16, 45.25], [-3.4, 11.18, 45.23], [-3.41, 4.37, 45.23], [0.82, 1.21, 45.2], [-2.33, 8.15, 43.43], [-4.47, 7.39, 43.41], [-2.32, 10.43, 43.38], [-4.49, 5.11, 43.36], [-3.49, 4.26, 41.59], [0.89, 1.33, 41.56], [0.91, 8.14, 41.55], [-3.45, 11.2, 41.54], [-4.53, 5.12, 39.7], [-2.32, 8.14, 39.68], [-4.49, 7.42, 39.67], [-2.41, 10.34, 39.65], [-3.41, 11.19, 37.87], [-3.4, 4.34, 37.86], [0.91, 1.3, 37.82], [0.9, 8.15, 37.81], [-4.56, 7.3, 36.03], [-2.34, 10.46, 36.0], [-4.47, 5.1, 36.0], [-2.38, 8.16, 35.98], [0.81, 8.18, 34.14], [-3.36, 11.16, 34.12], [-3.44, 4.38, 34.1], [0.82, 1.2, 34.12], [-2.34, 8.19, 32.29], [-4.46, 7.29, 32.24], [-2.34, 10.52, 32.17], [-4.44, 5.02, 32.16], [-3.33, 4.58, 30.26], [-7.63, 6.75, 31.14], [1.08, 8.3, 30.41], [-3.71, 10.82, 30.3]], "largest_force_eV_per_A": 0.008}, "notes_on_the_results": {"warnings": ["r²SCAN all but closes InAs's gap, so its edges are less sure.", "In r²SCAN's narrower gaps the two crystals' bands overlap, so charge that passes between them may make the offsets too small."]}, "run_times": ["structure search with the learned potential PET-MAD and D3 (162 atoms): 282 s on 16 vCPUs (AMD EPYC).", "r²SCAN+rVV10 potentials and edges of a bulk crystal in our DFT code, 2 runs (2 to 12 atoms): 4 to 20 s each on 16 vCPUs (AMD EPYC).", "HSE06 band edges of a bulk crystal in our DFT code, 2 runs (2 to 12 atoms): 6 to 51 s each on 16 vCPUs (AMD EPYC).", "r²SCAN+rVV10 relaxation of a slab in our DFT code, 3 runs (66 to 162 atoms): 81 to 360 s each on 16 vCPUs (AMD EPYC).", "r²SCAN+rVV10 single point of a slab in our DFT code, 3 runs (66 to 162 atoms): 56 to 296 s each on 16 vCPUs (AMD EPYC)."]}